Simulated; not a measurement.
{"material": "I-42d ZnSnP₂(110) on Fd-3m La₂Hf₂O₇(110)", "family": "junctions of semiconductors and insulators", "design": {"substrate": "La2Hf2O7", "film": "ZnSnP2", "fit": 1}, "method": "One abrupt interface between two stoichiometric slabs in vacuum, at 0 K, with the film strained to the substrate. Indices are on the axes of each space group's standard setting. Each crystal was relaxed beforehand in r²SCAN+rVV10 in VASP. The learned potential PET-MAD ranked its faces and endings, and with D3 chose the arrangement, and but for magnetic metals and some other magnets set the film's thinning and inner displacements and each slab's far face, which DFT holds as they are. r²SCAN+rVV10 in our DFT code (PAW, 480 eV, dipole correction) relaxed up to 6 Å on each side of the interface, and the same atoms of each slab alone, for up to three pairs of endings. The values are those of the pair with the highest work of separation less the cost of its two cuts, which is the potential's less what the bare slabs gain in DFT. Band edges are those of the unstrained bulk crystals in HSE06, plus any spin–orbit shift from r²SCAN in VASP, lined up by the atoms' potentials in each slab's middle, and followed to the interface along any field there.", "check_against_measurements": {"summary": "The valence offsets were compared with published measurements on 103 pairs, whatever face was measured, and the conduction offsets on 40, many of them derived from measured gaps. They were 0.91 and 0.93 eV off (root mean square). Half of the valence offsets were within 0.38 eV, but 19 missed by over 1 eV, and the worst by 3.9 eV. Sorted afterwards, those with a face that is said to be made neutral by a partly filled plane, or with a warning of a field, did no better than predicting no change, and those with a gap of over 6 eV were about 1.2 eV off. The work and the dipole are unchecked. About a fifth of the library was added after this comparison: most of its magnets, ordered alloys and semimetals, every crystal of over 24 atoms, and those with Pr, Nd or a noble gas.", "properties": {"valence offset": {"bar": "missed, with a mean error in a change of 0.92 eV, against a bar of 0.35 and 1.76 for predicting no change", "least_change_taken_as_resolved": "0.95 eV"}, "conduction offset": {"bar": "missed, with a mean error in a change of 0.70 eV, against a bar of 0.35 and 1.42 for predicting no change", "least_change_taken_as_resolved": "0.95 eV"}}}, "known_limit": "Our DFT code often warns that a k-mesh, which is shifted off Γ, lacks the crystal's symmetry. For 107 bulk crystals with that warning, the HSE06 gaps were within 0.1 eV of VASP's. Its effect on the slabs is untested.", "warnings": ["Nothing tests how far the two crystals would react in time, or whether this interface could be grown. Other faces, endings or oxygen contents can give very different values."], "caution": "Some of these results are doubtful; see the notes after them.", "substrate": {"formula": "La2Hf2O7", "space_group": "Fd-3m", "lattice_lengths_A": [10.736, 10.736, 10.736], "face": "(110)", "cells_in_the_ending": 1, "outer_planes_before_relaxing": "O₂, LaHf at 0.3 Å, O₂ at 0.7 Å, La₂Hf₂O₆ at 2.2 Å (the cut goes through a plane of O₄, and leaves it partly filled, with O₂)", "on_the_relaxed_bare_face": "each element's outermost atom lies at a depth of 0.0 Å for O, 0.2 Å for La and 0.3 Å for Hf", "hse06_gap_eV": 5.9, "r2scan_rvv10_gap_without_spin_orbit_coupling_eV": 4.76, "spin_orbit_coupling_included": true, "bare_ionisation_energy_eV": 6.66, "bare_electron_affinity_eV": 0.76}, "film": {"formula": "ZnSnP2", "space_group": "I-42d", "lattice_lengths_A": [5.631, 5.631, 11.285], "face": "(110)", "cells_in_the_ending": 1, "outer_planes_before_relaxing": "ZnSnP₂, ZnSnP₂ at 2.1 Å", "on_the_relaxed_bare_face": "each element's outermost atom lies at a depth of 0.0 Å for P, 0.7 Å for Sn and 0.8 Å for Zn", "note": "The lattice lengths are the unstrained crystal's, and the bare levels the strained film's.", "hse06_gap_eV": 1.72, "r2scan_rvv10_gap_without_spin_orbit_coupling_eV": 1.29, "spin_orbit_coupling_included": true, "bare_ionisation_energy_eV": 5.51, "bare_electron_affinity_eV": 3.79}, "fit": "2 cells of ZnSnP₂(110) on 1 of La₂Hf₂O₇(110), with [1-10] along [1-10], in 81.5 Å² and 206 atoms; the film is strained by −4.7% and −4.9% in the plane and +3.6% along its normal", "values": {"valence_offset_eV": 2.66, "conduction_offset_eV": -1.53, "work_of_separation_J_per_m2": 0.82, "shortest_distance_across_A": 2.03, "interface_dipole_eV": 1.51, "alignment": "straddling (type I), with the lower conduction edge in ZnSnP₂ and the higher valence edge in ZnSnP₂"}, "standard_errors": {}, "definitions": {"valence_offset_eV": "The film's valence edge less the substrate's.", "conduction_offset_eV": "The film's conduction edge less the substrate's.", "work_of_separation_J_per_m2": "The energy to part the interface into two relaxed slabs, with the film still strained.", "shortest_distance_across_A": "The shortest distance between an atom of the substrate and one of the film.", "interface_dipole_eV": "How far joining raises the film's levels against the substrate's, from where a common vacuum level puts them."}, "search": ["the learned potential PET-MAD, with D3's dispersion, relaxed 32 placings, and has a work of separation of 0.84 J/m² for this one", "La₂Hf₂O₇ ends, before relaxing and in one cell of its face, in O₂, LaHf at 0.3 Å, O₂ at 0.7 Å, La₂Hf₂O₆ at 2.2 Å (the cut goes through a plane of O₄, and leaves it partly filled, with O₂)", "ZnSnP₂ ends, before relaxing and in one cell of its face, in ZnSnP₂, ZnSnP₂ at 2.1 Å"], "other_endings": [], "bonding": "shortest distance across 2.03 Å (Zn–O, the film's atom first); contacts within 1.17 times their covalent radii and 0.7 Å of both atoms' shortest: Zn–O 1.2 per nm² at 2.03 Å, Sn–O 1.2 per nm² at 2.06 Å, P–Hf 1.2 per nm² at 2.87 Å, P–La 1.2 per nm² at 2.95 Å", "structure": {"cell_A": [[7.592, 0.0, 0.0], [0.0, 10.736, 0.0], [0.0, 0.0, 57.6]], "symbols": "O O La Hf O O La La Hf Hf O O O O O O O O O O La La Hf Hf O O O O La La Hf Hf O O O O O O O O O O La La Hf Hf O O O O La La Hf Hf O O O O O O O O O O La La Hf Hf O O O O La La Hf Hf O O O O O O O O O O La La Hf Hf O O O O La La Hf Hf O O O O O O O O La Hf O O P Zn Sn P P Zn Sn P P Zn Sn P P Zn Sn P P Zn Sn P P Zn Sn P P Zn Sn P P Zn Sn P P Zn Sn P P Zn Sn P P Zn Sn P P Zn Sn P P Zn Sn P P Zn Sn P P Zn Sn P P Zn Sn P P Zn Sn P P Zn Sn P P Zn Sn P P Zn Sn P P Zn Sn P P Zn Sn P P Zn Sn P P Zn Sn P", "substrate_atoms": 110, "positions_from_the_learned_potential_A": [[5.9, 8.11, 6.69], [1.69, 8.11, 6.68], [3.79, 9.57, 6.89], [7.59, 9.23, 7.03], [1.48, 0.01, 7.24], [6.12, 0.01, 7.24], [1.92, 6.7, 8.65], [5.67, 6.7, 8.65], [1.8, 1.2, 8.84], [5.79, 1.2, 8.84], [3.79, 8.3, 8.71], [0.0, 5.51, 8.79], [0.0, 2.12, 8.77], [3.8, 0.72, 8.52], [0.0, 8.55, 8.84], [3.8, 5.18, 8.76], [1.58, 10.7, 10.35], [2.26, 2.7, 10.21], [5.34, 2.7, 10.21], [6.01, 10.7, 10.35], [7.59, 4.04, 10.51], [3.8, 9.26, 10.75], [7.59, 9.32, 10.74], [3.79, 4.1, 10.54], [6.01, 8.07, 11.02], [5.35, 5.36, 11.03], [2.24, 5.36, 11.03], [1.58, 8.07, 11.02], [5.69, 1.34, 12.56], [1.9, 1.34, 12.56], [5.69, 6.71, 12.56], [1.9, 6.71, 12.56], [7.59, 2.68, 12.56], [3.8, 10.74, 12.56], [3.8, 7.57, 12.56], [0.0, 5.85, 12.56], [3.8, 3.16, 12.56], [0.0, 10.26, 12.56], [5.35, 5.37, 14.11], [6.03, 8.05, 14.11], [1.56, 8.05, 14.11], [2.24, 5.37, 14.11], [3.8, 9.39, 14.45], [0.0, 4.03, 14.45], [3.8, 4.03, 14.45], [0.0, 9.39, 14.45], [2.24, 2.68, 14.79], [1.56, 10.74, 14.79], [6.03, 10.74, 14.79], [5.35, 2.68, 14.79], [1.9, 6.71, 16.35], [5.69, 6.71, 16.35], [1.9, 1.34, 16.35], [5.69, 1.34, 16.35], [3.8, 8.05, 16.35], [0.0, 5.37, 16.35], [0.0, 2.2, 16.35], [3.8, 0.48, 16.35], [0.0, 8.53, 16.35], [3.8, 4.89, 16.35], [1.56, 0.0, 17.91], [2.24, 2.68, 17.91], [5.35, 2.68, 17.91], [6.03, 0.0, 17.91], [0.0, 4.03, 18.25], [3.8, 9.39, 18.25], [0.0, 9.39, 18.25], [3.8, 4.03, 18.25], [6.03, 8.05, 18.59], [5.35, 5.37, 18.59], [2.24, 5.37, 18.59], [1.56, 8.05, 18.59], [5.67, 1.4, 20.15], [1.92, 1.4, 20.13], [5.71, 6.68, 20.14], [1.88, 6.67, 20.14], [0.0, 2.71, 20.17], [3.78, 10.71, 20.16], [3.8, 7.56, 20.14], [7.59, 5.84, 20.11], [3.8, 3.18, 20.16], [7.57, 10.26, 20.16], [5.39, 5.38, 21.7], [6.01, 8.04, 21.72], [1.52, 8.13, 21.55], [2.26, 5.36, 21.65], [3.7, 9.16, 21.95], [0.05, 4.1, 22.18], [3.81, 4.11, 22.16], [7.58, 9.33, 22.03], [2.23, 2.75, 22.41], [1.6, 0.01, 22.34], [5.94, 10.72, 22.3], [5.38, 2.73, 22.37], [2.04, 6.46, 24.62], [5.71, 6.68, 23.97], [1.81, 1.3, 23.81], [5.77, 1.26, 23.77], [3.73, 8.11, 24.01], [0.08, 5.52, 23.95], [7.58, 2.18, 23.92], [3.79, 1.0, 24.24], [0.01, 8.53, 23.95], [3.87, 5.1, 23.95], [1.54, 10.66, 25.24], [6.04, 10.61, 25.2], [3.78, 9.73, 25.75], [0.02, 9.4, 25.78], [5.94, 8.13, 26.27], [1.65, 8.2, 26.29], [1.95, 8.38, 50.83], [0.03, 4.22, 50.18], [7.49, 9.6, 50.25], [1.78, 2.97, 50.92], [3.66, 0.52, 48.61], [1.87, 2.0, 48.73], [5.69, 1.9, 48.57], [0.12, 0.51, 48.42], [1.95, 3.17, 46.62], [7.57, 9.95, 46.46], [7.56, 4.61, 46.47], [1.78, 8.53, 46.4], [7.47, 0.51, 44.52], [5.67, 1.92, 44.43], [1.87, 1.94, 44.43], [3.86, 0.5, 44.34], [1.96, 8.56, 42.46], [7.57, 4.61, 42.37], [7.57, 9.99, 42.37], [1.78, 3.19, 42.27], [3.68, 0.51, 40.4], [1.87, 1.92, 40.3], [5.67, 1.94, 40.31], [0.06, 0.5, 40.21], [1.96, 3.19, 38.34], [7.57, 9.97, 38.24], [7.57, 4.62, 38.24], [1.78, 8.56, 38.15], [7.47, 0.51, 36.27], [5.67, 1.92, 36.18], [1.87, 1.94, 36.18], [3.86, 0.5, 36.09], [1.96, 8.56, 34.21], [7.57, 4.61, 34.12], [7.57, 9.99, 34.12], [1.78, 3.19, 34.02], [3.68, 0.49, 32.2], [1.89, 1.94, 32.03], [5.64, 1.96, 32.06], [0.06, 0.52, 31.99], [1.97, 3.13, 30.06], [7.56, 9.98, 30.04], [0.06, 4.62, 30.03], [1.75, 8.51, 29.93], [0.04, 0.3, 28.01], [5.86, 1.57, 28.48], [1.76, 2.14, 27.7], [3.8, 0.67, 28.1], [5.74, 3.01, 50.83], [3.83, 9.59, 50.18], [3.69, 4.23, 50.25], [5.58, 8.34, 50.92], [7.46, 5.88, 48.61], [5.67, 7.37, 48.73], [1.9, 7.27, 48.57], [3.91, 5.88, 48.42], [5.75, 8.54, 46.62], [3.77, 4.58, 46.46], [3.76, 9.98, 46.47], [5.58, 3.17, 46.4], [3.68, 5.88, 44.52], [1.87, 7.29, 44.43], [5.67, 7.3, 44.43], [0.06, 5.87, 44.34], [5.76, 3.19, 42.46], [3.77, 9.97, 42.37], [3.77, 4.62, 42.37], [5.58, 8.56, 42.27], [7.47, 5.88, 40.4], [5.67, 7.29, 40.3], [1.87, 7.3, 40.31], [3.86, 5.87, 40.21], [5.76, 8.56, 38.34], [3.77, 4.61, 38.24], [3.77, 9.99, 38.24], [5.58, 3.19, 38.15], [3.68, 5.88, 36.27], [1.87, 7.29, 36.18], [5.67, 7.3, 36.18], [0.06, 5.87, 36.09], [5.76, 3.19, 34.21], [3.77, 9.97, 34.12], [3.77, 4.62, 34.12], [5.58, 8.56, 34.02], [7.48, 5.89, 32.19], [5.64, 7.28, 32.03], [1.9, 7.27, 32.07], [3.86, 5.81, 31.91], [5.76, 8.52, 30.06], [3.68, 4.65, 29.73], [3.74, 9.95, 30.05], [5.58, 3.3, 29.97], [3.66, 5.72, 27.63], [1.86, 7.16, 28.01], [5.68, 7.03, 27.98], [0.08, 5.6, 27.76]], "relaxed_positions_A": [[5.9, 8.11, 6.69], [1.69, 8.11, 6.68], [3.79, 9.57, 6.89], [7.59, 9.23, 7.03], [1.48, 0.01, 7.24], [6.12, 0.01, 7.24], [1.92, 6.7, 8.65], [5.67, 6.7, 8.65], [1.8, 1.2, 8.84], [5.79, 1.2, 8.84], [3.79, 8.3, 8.71], [0.0, 5.51, 8.79], [0.0, 2.12, 8.77], [3.8, 0.72, 8.52], [0.0, 8.55, 8.84], [3.8, 5.18, 8.76], [1.58, 10.7, 10.35], [2.26, 2.7, 10.21], [5.34, 2.7, 10.21], [6.01, 10.7, 10.35], [7.59, 4.04, 10.51], [3.8, 9.26, 10.75], [7.59, 9.32, 10.74], [3.79, 4.1, 10.54], [6.01, 8.07, 11.02], [5.35, 5.36, 11.03], [2.24, 5.36, 11.03], [1.58, 8.07, 11.02], [5.69, 1.34, 12.56], [1.9, 1.34, 12.56], [5.69, 6.71, 12.56], [1.9, 6.71, 12.56], [7.59, 2.68, 12.56], [3.8, 10.74, 12.56], [3.8, 7.57, 12.56], [0.0, 5.85, 12.56], [3.8, 3.16, 12.56], [0.0, 10.26, 12.56], [5.35, 5.37, 14.11], [6.03, 8.05, 14.11], [1.56, 8.05, 14.11], [2.24, 5.37, 14.11], [3.8, 9.39, 14.45], [0.0, 4.03, 14.45], [3.8, 4.03, 14.45], [0.0, 9.39, 14.45], [2.24, 2.68, 14.79], [1.56, 10.74, 14.79], [6.03, 10.74, 14.79], [5.35, 2.68, 14.79], [1.9, 6.71, 16.35], [5.69, 6.71, 16.35], [1.9, 1.34, 16.35], [5.69, 1.34, 16.35], [3.8, 8.05, 16.35], [0.0, 5.37, 16.35], [0.0, 2.2, 16.35], [3.8, 0.48, 16.35], [0.0, 8.53, 16.35], [3.8, 4.89, 16.35], [1.56, 0.0, 17.91], [2.24, 2.68, 17.91], [5.35, 2.68, 17.91], [6.03, 0.0, 17.91], [0.0, 4.03, 18.25], [3.8, 9.39, 18.25], [0.0, 9.39, 18.25], [3.8, 4.03, 18.25], [6.03, 8.05, 18.59], [5.35, 5.37, 18.59], [2.24, 5.37, 18.59], [1.56, 8.05, 18.59], [5.67, 1.4, 20.14], [1.92, 1.4, 20.11], [5.71, 6.67, 20.13], [1.88, 6.67, 20.15], [0.0, 2.71, 20.18], [3.79, 10.73, 20.16], [3.8, 7.56, 20.15], [7.59, 5.85, 20.12], [3.79, 3.2, 20.17], [7.58, 10.25, 20.16], [5.38, 5.38, 21.71], [6.02, 8.03, 21.72], [1.54, 8.08, 21.64], [2.24, 5.36, 21.68], [3.74, 9.2, 21.94], [0.03, 4.06, 22.19], [3.8, 4.11, 22.16], [7.58, 9.32, 22.01], [2.23, 2.73, 22.42], [1.6, -0.03, 22.34], [5.96, 10.71, 22.33], [5.36, 2.72, 22.4], [1.98, 6.58, 24.35], [5.69, 6.69, 23.96], [1.81, 1.27, 23.79], [5.77, 1.25, 23.79], [3.77, 8.18, 24.01], [0.03, 5.52, 23.94], [7.58, 2.15, 23.93], [3.78, 0.93, 24.2], [0.01, 8.54, 23.96], [3.82, 5.13, 23.94], [1.52, 10.72, 25.32], [6.05, 10.64, 25.26], [3.76, 9.71, 25.77], [0.03, 9.39, 25.77], [5.96, 8.17, 26.33], [1.67, 8.21, 26.27], [1.98, 8.49, 51.01], [0.07, 4.33, 50.36], [7.52, 9.71, 50.43], [1.82, 3.08, 51.09], [3.7, 0.63, 48.78], [1.91, 2.11, 48.91], [5.73, 2.01, 48.75], [0.15, 0.62, 48.59], [1.99, 3.28, 46.8], [7.6, 10.06, 46.63], [7.6, 4.72, 46.64], [1.82, 8.64, 46.57], [7.51, 0.62, 44.7], [5.7, 2.03, 44.6], [1.91, 2.05, 44.61], [3.89, 0.61, 44.51], [2.0, 8.67, 42.64], [7.6, 4.72, 42.54], [7.6, 10.1, 42.54], [1.82, 3.3, 42.45], [3.72, 0.62, 40.57], [1.91, 2.03, 40.48], [5.7, 2.05, 40.48], [0.1, 0.61, 40.39], [2.0, 3.3, 38.51], [7.6, 10.08, 38.42], [7.6, 4.73, 38.42], [1.82, 8.67, 38.32], [7.51, 0.62, 36.45], [5.7, 2.03, 36.36], [1.91, 2.05, 36.36], [3.89, 0.61, 36.26], [2.0, 8.67, 34.39], [7.6, 4.72, 34.29], [7.6, 10.1, 34.29], [1.82, 3.3, 34.2], [3.72, 0.55, 32.31], [1.93, 1.99, 32.28], [5.68, 2.04, 32.26], [0.09, 0.6, 32.13], [2.05, 3.38, 30.4], [7.62, 10.06, 30.17], [0.05, 4.79, 30.18], [1.8, 8.58, 29.99], [-0.14, 0.4, 28.04], [5.8, 1.79, 28.69], [1.73, 1.78, 28.57], [3.86, 0.69, 28.16], [5.78, 3.12, 51.01], [3.86, 9.7, 50.36], [3.73, 4.34, 50.43], [5.61, 8.45, 51.09], [7.49, 5.99, 48.78], [5.7, 7.48, 48.91], [1.93, 7.38, 48.75], [3.95, 5.99, 48.59], [5.78, 8.65, 46.8], [3.81, 4.69, 46.63], [3.8, 10.09, 46.64], [5.62, 3.27, 46.57], [3.72, 5.98, 44.7], [1.91, 7.4, 44.6], [5.7, 7.41, 44.61], [0.1, 5.98, 44.51], [5.8, 3.3, 42.64], [3.81, 10.08, 42.54], [3.81, 4.73, 42.54], [5.61, 8.67, 42.45], [7.51, 5.98, 40.57], [5.7, 7.4, 40.48], [1.91, 7.41, 40.48], [3.89, 5.98, 40.39], [5.8, 8.67, 38.51], [3.81, 4.72, 38.42], [3.81, 10.1, 38.42], [5.61, 3.3, 38.32], [3.72, 5.98, 36.45], [1.91, 7.4, 36.36], [5.7, 7.41, 36.36], [0.1, 5.98, 36.26], [5.8, 3.3, 34.39], [3.81, 10.08, 34.29], [3.81, 4.73, 34.29], [5.61, 8.67, 34.2], [7.5, 6.02, 32.35], [5.68, 7.42, 32.19], [1.91, 7.41, 32.22], [3.89, 5.96, 32.08], [5.86, 8.55, 30.11], [3.77, 4.89, 29.89], [3.83, 9.95, 30.2], [5.58, 3.44, 30.2], [3.69, 5.74, 27.72], [1.91, 7.2, 28.02], [5.73, 7.04, 28.03], [0.16, 5.64, 27.87]], "largest_force_eV_per_A": 0.142}, "notes_on_the_results": {"warnings": ["La₂Hf₂O₇'s bare levels, and so the dipole, are those of its partly filled plane, and may be far from a real surface's. So may the line-up, where the crystals hardly bond."]}, "run_times": ["structure search with the learned potential PET-MAD and D3 (206 atoms): 616 s on 16 vCPUs (AMD EPYC).", "r²SCAN+rVV10 potentials and edges of a bulk crystal in our DFT code, 2 runs (8 to 22 atoms): 7 to 9 s each on 16 vCPUs (AMD EPYC).", "HSE06 band edges of a bulk crystal in our DFT code (22 atoms): 20 s on 60 vCPUs (AMD EPYC).", "HSE06 band edges of a bulk crystal in our DFT code (8 atoms): 9 s on 16 vCPUs (AMD EPYC).", "r²SCAN+rVV10 relaxation of a slab in our DFT code, 3 runs (96 to 206 atoms): 60 to 1,496 s each on 16 vCPUs (AMD EPYC, Intel Xeon).", "r²SCAN+rVV10 single point of a slab in our DFT code, 3 runs (96 to 206 atoms): 74 to 407 s each on 16 vCPUs (AMD EPYC)."]}